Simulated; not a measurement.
{"reaction": "Sn(CH3)3I + HI → Sn(CH3)2I2 + CH4", "what": "Protolysis in the gas: the I of HI takes the place of CH3 on Sn, and that leaves with its H.", "about": "One reaction of two uncharged molecules in the gas. The first is a precursor for atomic layer or chemical vapour deposition, a fragment of one or the product of its earlier exchanges, and the other a co-reactant, etchant, by-product or radical that it may meet. Such reactions run where doses overlap, and are only analogues of those on a surface. The reaction was listed by rule, so the same pair may react faster in another way, and its molecules may never have been made. Each is taken as a monomer, though some, such as BH3 and many of Al's, dimerise. Formulas show which atoms are joined, and no multiple bonds.", "method": {"program": "PySCF 2.15.1, in Gaussian basis sets with density fitting. Elements beyond Kr have scalar-relativistic core potentials, and lighter ones no relativity.", "search": "The learned potential OrbMol-v2 searched each molecule's shapes, conformers and spins. It sought the path from random guesses with the bonds half made, and by drawing the free molecules together, and followed each saddle down on both sides. Isomers of one complex are taken to interconvert freely.", "structures": "The lowest few forms of each molecule and the lowest path's saddles were relaxed in ωB97X-D3(BJ), in def2-TZVP with def2-SVP on C and H. So were that path's intermediates, and the reactants' complex and the deepest one where the potential binds them by over 34 kJ/mol, in one whole spin. That functional also gave the harmonic vibrations (by finite differences), the dipoles, the Mayer bond orders and the Hirshfeld charges, whose free atoms are spherical, spin-restricted Hartree–Fock ones.", "energies": "Single points on those structures in def2-TZVPD, with no counterpoise correction. ωB97M-V is the main method, and each molecule has the spin that is lowest in it. Open shells are unrestricted, and so is a singlet saddle, pair's complex or molecule with a partly filled d shell, where ωB97X-D3(BJ) finds that lower. Those states were tested for stability only in that functional, from which the others start. The d⁰ molecules of Cr, Ru and Os were tested too, unless a doubt says otherwise, but are taken as open shells only where all four functionals prefer that by 8 kJ/mol or more, since exact exchange favours it. Other singlet molecules are restricted and untested. r²SCAN has no exact exchange, and usually puts barriers too low. Spin–orbit coupling is left out, but for the levels of free O, OH and halogen atoms, which are from separate first-order PBE0 runs in our DFT code.", "CCSD(T)": "On restricted Hartree–Fock orbitals with a frozen core, in def2-TZVPP, plus MP2's change on going to def2-QZVPP. It isn't extrapolated to a complete basis. Transition metals' outer s and p shells, and the d shells of Ga to Br and In to I, are correlated in these valence bases with no counterpoise correction, which overbinds their saddles and complexes (by up to 26 kJ/mol, or 39%, in a few tests in MP2).", "thermal_terms": "Ideal gases at 1 bar, of rigid rotors with unscaled harmonic vibrations, each in one conformer. The entropy of modes under about 100 cm⁻¹ is damped by Grimme's formula. All the methods share these terms.", "rates": "Transition-state theory from the free reactants over each saddle, with Eckart's tunnelling. That is in series with their meeting, as hard spheres 5 Å across, and with the products' parting, by detailed balance with such a meeting (or for a single product, with its falling apart at kT/h). They're forward rates, in the limit of high pressure, with any complex in a steady state. An error of 10 kJ/mol changes one eightfold at 300 °C. The shared entropies' error can be tenfold too, and isn't in the spread."}, "known_errors": ["Against measurements on small molecules, ωB97M-V missed three of our five marks. Its reaction enthalpies are off by 7 kJ/mol on average (8%) in 27 cases with no transition metal, which passed, and by 20 (24%) in 14 with one, which missed. Its 16 rates of abstraction are off threefold on average, which passed. Its 12 other rates are off twentyfold, and their changes between like cases by 106%, which missed. The worst are its only two of transition metals: Ti(NMe2)4 with NH3 is ten million times too slow, for no known reason, and Fe(CO)4 with H2, which changes spin, 20,000 times too fast. Its 20 activation energies are off by 7 kJ/mol (42%), which missed. In that order CCSD(T), which lacks that Ti case, is off by 6%, 16%, elevenfold, eightfold and 21%. Four more cases have no calculated rate. Nearly all the rates are of silanes and germanes, and none is of Mo, W, Ru, Rh or Ir, nor of an exchange between centres, a silylation, an addition to an oxo or a transfer of O.", "In 47 random cases with a rate, most of them small, a separate search from other random starts gave one over ten times higher in 1 (2%), by 300,000 times, and over ten times lower in 2.", "DFT refines only the potential's lowest saddle for a stage, unless that fails. "], "molecules": {"Sn(CH3)3I": {"spin": "singlet", "reacting_bonds": ["Sn–C 2.12 Å, order 1.05"], "charges_e": ["Sn +0.48"], "dipole_D": 3.16, "symmetry_number": 3}, "HI": {"spin": "singlet", "reacting_bonds": ["H–I 1.61 Å, order 0.99"], "dipole_D": 0.51, "symmetry_number": 1}, "Sn(CH3)2I2": {"spin": "singlet", "reacting_bonds": ["Sn–I 2.64 Å, order 1.01"], "charges_e": ["Sn +0.43"], "dipole_D": 3.06, "symmetry_number": 2}, "CH4": {"spin": "singlet", "reacting_bonds": ["H–C 1.10 Å, order 1.00"], "dipole_D": 0.0, "symmetry_number": 12}}, "reaction_enthalpy_at_298_K_kJ_mol": {"ωB97M-V": -126.5, "PW6B95-D3(BJ)": -136.4, "PBE0-D3(BJ)": -132.7, "r²SCAN-D4": -133.6, "CCSD(T)": -127.2, "range": "9.9 kJ/mol, 8% of their mean size", "signs": "agree"}, "of_which_zero_point_kJ_mol": 10.7, "reaction_entropy_at_298_K_J_mol_K": -10.6, "ωB97M-V_reaction_free_energy_at_1_bar_kJ_mol": {"100 °C": -122.4, "200 °C": -121.0, "300 °C": -119.3, "400 °C": -117.4}, "paths": [{"whole_spin": "singlet", "tries": 128, "path": "The lowest found. A lower one may exist.", "stages": [{"imaginary_mode_cm-1": "1156i", "enthalpy_over_the_free_reactants_at_298_K_kJ_mol": {"ωB97M-V": 85.9, "PW6B95-D3(BJ)": 75.7, "PBE0-D3(BJ)": 64.0, "r²SCAN-D4": 61.3, "CCSD(T)": 84.1, "range": "24.6 kJ/mol, 33% of their mean size", "signs": "agree"}, "of_which_zero_point_kJ_mol": 2.4, "entropy_at_298_K_J_mol_K": -150.5, "parting": ["Sn–C 2.28 Å, order 0.72", "H–I 1.91 Å, order 0.53"], "forming": ["Sn–I 3.27 Å, order 0.30", "H–C 1.44 Å, order 0.32"], "charge_on_the_first_reactants_atoms_e": 0.19, "structure_Å": "Sn 0.00 0.00 0.00; C -2.09 -0.19 0.16; H -2.37 -0.27 1.22; H -2.41 -1.09 -0.39; H -2.57 0.68 -0.30; C 1.13 1.70 -0.52; H 0.48 2.45 -0.97; H 1.62 2.09 0.38; H 1.89 1.40 -1.26; C 0.89 -1.87 -0.95; H 0.39 -2.60 -0.30; H 1.93 -1.70 -0.62; H 0.97 -2.34 -1.95; I 0.90 -0.66 2.44; I -0.71 0.06 -3.19; H 0.20 -1.02 -1.89"}]}], "rates": {"°C": [100, 200, 300, 400], "log10_rate_constant_cm3_per_molecule_and_s": {"ωB97M-V": [-25.9, -23.4, -21.7, -20.5], "PW6B95-D3(BJ)": [-24.5, -22.3, -20.8, -19.7], "PBE0-D3(BJ)": [-22.9, -21.0, -19.7, -18.8], "r²SCAN-D4": [-22.5, -20.7, -19.5, -18.6], "CCSD(T)": [-25.7, -23.2, -21.5, -20.3], "range": [3.4, 2.7, 2.2, 1.9]}, "ωB97M-V_log10_chance_per_collision": [-16.3, -13.8, -12.2, -11.0], "ωB97M-V_limited_at_300_°C_by": "a saddle", "ωB97M-V_tunnelling_factor_at_the_highest_saddle": [2.7, 1.8, 1.5, 1.3]}, "run_times": ["search over shapes, conformers and spins, with the learned potential OrbMol-v2, 4 runs (2 to 14 atoms): 7 to 34 s each on 4 vCPUs (AMD EPYC, Intel Xeon).", "ωB97X-D3(BJ) relaxations and vibrations, and single points in four functionals, in PySCF, 2 runs (11 to 14 atoms): 397 to 486 s each on 8 vCPUs (AMD EPYC, Intel Xeon).", "ωB97X-D3(BJ) relaxations and vibrations, and single points in four functionals, in PySCF, 2 runs (2 to 5 atoms): 11 to 15 s each on 4 vCPUs (AMD EPYC).", "search for a reaction's path, with the learned potential OrbMol-v2, 2 runs (16 atoms): 390 to 421 s each on 16 vCPUs (AMD EPYC).", "ωB97X-D3(BJ) saddle search and vibrations, and single points in four functionals, in PySCF (16 atoms): 1,114 s on 8 vCPUs (AMD EPYC).", "CCSD(T) in a triple-zeta basis, and MP2 in that and a quadruple-zeta one, in PySCF (16 atoms): 4,850 s on 32 vCPUs (AMD EPYC).", "CCSD(T) in a triple-zeta basis, and MP2 in that and a quadruple-zeta one, in PySCF, 2 runs (11 to 14 atoms): 1,097 to 2,363 s each on 16 vCPUs (AMD EPYC).", "CCSD(T) in a triple-zeta basis, and MP2 in that and a quadruple-zeta one, in PySCF, 2 runs (2 to 5 atoms): 5 to 7 s each on 4 vCPUs (AMD EPYC)."]}